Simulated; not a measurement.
{"material": "LiNi2Sn", "structure_type": "space group Fm-3m", "space_group": "Fm-3m (225)", "method": "Plane-wave PAW DFT, on a perfect, fully ordered crystal. r²SCAN, PBEsol and RPBE each relaxed it at 0 K within its space group, and searched its primitive cell for a lower electronic or magnetic state. Each keeps its own lattice. The main method is r²SCAN, whose lattice and moments any further method takes, with no such search. Spin–orbit coupling is left out unless it's named. The values are thermal means at 295 K over the interpolated bands' Fermi surface, of both spins. ρλ is the resistivity times the mean free path if every state has the same path, and at equal specularity and reflection a lower one usually means that walls and grain boundaries cost less. Its mean is that of the mean conductivity. The ballistic conductance is per area of the named plane. Sheets are counted in the double-zone scheme where the space group sticks bands together. A separate HSE06 run did search for a lower state, and the doubts give its result. These values have no lab check of their own.", "conventional_cell_by_method": {"r²SCAN": {"a_A": 5.9429}, "PBEsol": {"a_A": 5.9166}, "RPBE": {"a_A": 6.0716}}, "primitive_cell_in_r²SCAN": {"vectors_A": [[0.0, 2.9715, 2.9715], [2.9715, 0.0, 2.9715], [2.9715, 2.9715, 0.0]], "fractional_sites": [["Li", 0.0, 0.0, 0.0], ["Ni", 0.25, 0.25, 0.25], ["Ni", 0.75, 0.75, 0.75], ["Sn", 0.5, 0.5, 0.5]]}, "doubts": ["Some of these results are doubtful; see the notes after them."], "by_method": {"r²SCAN": {"rho_lambda_1e-16_ohm_m2": 7.33, "ballistic_conductance_1e15_S_m2": {"(001)": 1.0, "(110)": 1.02, "(111)": 1.05, "mean over all planes": 1.02}, "area_of_both_spins_per_A2": 41.7, "mean_speed_1e5_m_s": 6.29, "states_per_eV_and_atom": 0.573}, "PBEsol": {"rho_lambda_1e-16_ohm_m2": 7.23, "ballistic_conductance_1e15_S_m2": {"(001)": 1.02, "(110)": 1.04, "(111)": 1.06, "mean over all planes": 1.04}, "area_of_both_spins_per_A2": 42.3, "mean_speed_1e5_m_s": 6.21, "states_per_eV_and_atom": 0.577}, "RPBE": {"rho_lambda_1e-16_ohm_m2": 7.61, "ballistic_conductance_1e15_S_m2": {"(001)": 0.975, "(110)": 0.983, "(111)": 1.01, "mean over all planes": 0.986}, "area_of_both_spins_per_A2": 40.2, "mean_speed_1e5_m_s": 5.83, "states_per_eV_and_atom": 0.633}, "r²SCAN with spin–orbit coupling": {"rho_lambda_1e-16_ohm_m2": 7.37, "ballistic_conductance_1e15_S_m2": {"(001)": 0.998, "(110)": 1.01, "(111)": 1.04, "mean over all planes": 1.02}, "area_of_both_spins_per_A2": 41.5, "mean_speed_1e5_m_s": 6.21, "states_per_eV_and_atom": 0.577}, "LAK": {"rho_lambda_1e-16_ohm_m2": 7.39, "ballistic_conductance_1e15_S_m2": {"(001)": 0.988, "(110)": 1.01, "(111)": 1.05, "mean over all planes": 1.02}, "area_of_both_spins_per_A2": 41.4, "mean_speed_1e5_m_s": 6.05, "states_per_eV_and_atom": 0.601}, "TASK": {"rho_lambda_1e-16_ohm_m2": 7.33, "ballistic_conductance_1e15_S_m2": {"(001)": 1.0, "(110)": 1.02, "(111)": 1.05, "mean over all planes": 1.02}, "area_of_both_spins_per_A2": 41.7, "mean_speed_1e5_m_s": 6.65, "states_per_eV_and_atom": 0.541}, "HSE06": {"rho_lambda_1e-16_ohm_m2": 7.35, "ballistic_conductance_1e15_S_m2": {"(001)": 1.0, "(110)": 1.01, "(111)": 1.05, "mean over all planes": 1.02}, "area_of_both_spins_per_A2": 41.6, "mean_speed_1e5_m_s": 8.6, "states_per_eV_and_atom": 0.408}}, "mean_rho_lambda": {"range_across_methods_as_percent_of_their_mean": 5.2, "over_copper's_in_the_same_functional": {"r²SCAN": 1.12, "PBEsol": 1.11, "RPBE": 1.1, "r²SCAN with spin–orbit coupling": 1.12, "LAK": 1.12, "TASK": 1.12, "HSE06": 1.12}}, "sheets_in_r²SCAN_at_0_K_with_at_least_1_percent_of_the_area": [{"copies": 1, "form": "open", "percent_of_the_area": 49.0, "mean_speed_1e5_m_s": 5.78}, {"copies": 1, "form": "open", "percent_of_the_area": 32.0, "mean_speed_1e5_m_s": 5.0}, {"copies": 1, "form": "closed, around holes", "percent_of_the_area": 20.0, "mean_speed_1e5_m_s": 9.54}], "percent_of_the_projected_states_within_0.1_eV_of_the_Fermi_level_in_r²SCAN": {"Li s": 1, "Li p": 1, "Ni s": 6, "Ni p": 3, "Ni d": 68, "Sn s": 2, "Sn p": 20}, "notes_on_the_results": {"doubts": ["Its lattice has imaginary harmonic phonons at 295 K in r²SCAN, PBEsol, RPBE and r²SCAN with spin–orbit coupling, of up to 1.9i meV. Whether the real crystal keeps this structure wasn't calculated.", "In HSE06 the program warned of a possible lower state, with a gap or unpaired spins, though true metals can get that warning too. A search of the primitive cell found one 43 meV an atom lower, with moments of up to 0.73 µB. All other HSE06 values here are of the higher state. In HSE06 the lower one's mean ρλ is 12.6e-16 Ω m², or 1.72 times the higher one's. Hybrids tend to overstate metals' magnetism, and no finer mesh was tried, so the real crystal may have no such state."]}, "run_times": ["r²SCAN relaxation of the crystal, with a search for lower electronic states, in the DFT code (4 atoms): 29 s on 32 vCPUs (AMD EPYC).", "PBEsol relaxation of the crystal, with a search for lower electronic states, in the DFT code (4 atoms): 54 s on 32 vCPUs (Intel Xeon).", "RPBE relaxation of the crystal, with a search for lower electronic states, in the DFT code (4 atoms): 14 s on 32 vCPUs (AMD EPYC).", "r²SCAN Fermi surface, in the DFT code (4 atoms): 10 s on 16 vCPUs (AMD EPYC).", "PBEsol Fermi surface, in the DFT code (4 atoms): 7 s on 16 vCPUs (AMD EPYC).", "RPBE Fermi surface, in the DFT code (4 atoms): 7 s on 16 vCPUs (AMD EPYC).", "r²SCAN with spin–orbit coupling Fermi surface, in the DFT code (4 atoms): 24 s on 16 vCPUs (Intel Xeon).", "LAK Fermi surface, in the DFT code (4 atoms): 16 s on 16 vCPUs (Intel Xeon).", "TASK Fermi surface, in the DFT code (4 atoms): 8 s on 16 vCPUs (AMD EPYC).", "HSE06 Fermi surface, in the DFT code (4 atoms): 16 s on 16 vCPUs (AMD EPYC).", "HSE06 Fermi surface after a search for lower electronic states, in the DFT code (4 atoms): 1,860 s on 16 vCPUs (Intel Xeon 6975P-C)."]}